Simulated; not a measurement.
{"reaction": "TaBr5 + SiF2 → Ta(SiBrF2)Br4", "what": "Insertion in the gas: SiF2 inserts into the Ta–Br bond.", "about": "One reaction of two uncharged molecules in the gas. The first is a precursor for atomic layer or chemical vapour deposition, a fragment of one or the product of its earlier exchanges, and the other a co-reactant, etchant, by-product or radical that it may meet. Such reactions run where doses overlap, and are only analogues of those on a surface. The reaction was listed by rule, so the same pair may react faster in another way, and its molecules may never have been made. Each is taken as a monomer, though some, such as BH3 and many of Al's, dimerise. Formulas show which atoms are joined, and no multiple bonds.", "method": {"program": "PySCF 2.15.1, in Gaussian basis sets with density fitting. Elements beyond Kr have scalar-relativistic core potentials, and lighter ones no relativity.", "search": "The learned potential OrbMol-v2 searched each molecule's shapes, conformers and spins. It sought the path from random guesses with the bonds half made, and by drawing the free molecules together, and followed each saddle down on both sides. Isomers of one complex are taken to interconvert freely.", "structures": "The lowest few forms of each molecule and the lowest path's saddles were relaxed in ωB97X-D3(BJ), in def2-TZVP with def2-SVP on C and H. So were that path's intermediates, and the reactants' complex and the deepest one where the potential binds them by over 34 kJ/mol, in one whole spin. That functional also gave the harmonic vibrations (by finite differences), the dipoles, the Mayer bond orders and the Hirshfeld charges, whose free atoms are spherical, spin-restricted Hartree–Fock ones.", "energies": "Single points on those structures in def2-TZVPD, with no counterpoise correction. ωB97M-V is the main method, and each molecule has the spin that is lowest in it. Open shells are unrestricted, and so is a singlet saddle, pair's complex or molecule with a partly filled d shell, where ωB97X-D3(BJ) finds that lower. Those states were tested for stability only in that functional, from which the others start. The d⁰ molecules of Cr, Ru and Os were tested too, unless a doubt says otherwise, but are taken as open shells only where all four functionals prefer that by 8 kJ/mol or more, since exact exchange favours it. Other singlet molecules are restricted and untested. r²SCAN has no exact exchange, and usually puts barriers too low. Spin–orbit coupling is left out, but for the levels of free O, OH and halogen atoms, which are from separate first-order PBE0 runs in our DFT code.", "thermal_terms": "Ideal gases at 1 bar, of rigid rotors with unscaled harmonic vibrations, each in one conformer. The entropy of modes under about 100 cm⁻¹ is damped by Grimme's formula. All the methods share these terms.", "rates": "Transition-state theory from the free reactants over each saddle, with Eckart's tunnelling. That is in series with their meeting, as hard spheres 5 Å across, and with the products' parting, by detailed balance with such a meeting (or for a single product, with its falling apart at kT/h). They're forward rates, in the limit of high pressure, with any complex in a steady state. An error of 10 kJ/mol changes one eightfold at 300 °C. The shared entropies' error can be tenfold too, and isn't in the spread."}, "known_errors": ["Against measurements on small molecules, ωB97M-V missed three of our five marks. Its reaction enthalpies are off by 7 kJ/mol on average (8%) in 27 cases with no transition metal, which passed, and by 20 (24%) in 14 with one, which missed. Its 16 rates of abstraction are off threefold on average, which passed. Its 12 other rates are off twentyfold, and their changes between like cases by 106%, which missed. The worst are its only two of transition metals: Ti(NMe2)4 with NH3 is ten million times too slow, for no known reason, and Fe(CO)4 with H2, which changes spin, 20,000 times too fast. Its 20 activation energies are off by 7 kJ/mol (42%), which missed. In that order CCSD(T), which lacks that Ti case, is off by 6%, 16%, elevenfold, eightfold and 21%. Four more cases have no calculated rate. Nearly all the rates are of silanes and germanes, and none is of Mo, W, Ru, Rh or Ir, nor of an exchange between centres, a silylation, an addition to an oxo or a transfer of O.", "In 47 random cases with a rate, most of them small, a separate search from other random starts gave one over ten times higher in 1 (2%), by 300,000 times, and over ten times lower in 2.", "DFT refines only the potential's lowest saddle for a stage, unless that fails. "], "molecules": {"TaBr5": {"spin": "singlet", "reacting_bonds": ["Ta–Br 2.46 Å, order 1.15"], "charges_e": ["Ta +0.48"], "dipole_D": 0.01, "symmetry_number": 6}, "SiF2": {"spin": "singlet", "dipole_D": 1.09, "symmetry_number": 2}, "Ta(SiBrF2)Br4": {"spin": "singlet", "reacting_bonds": ["Ta–Si 2.54 Å, order 0.91", "Si–Br 2.26 Å, order 0.98"], "charges_e": ["Ta +0.37", "Si +0.33"], "dipole_D": 0.97, "symmetry_number": 1}}, "the_parted_bond_in_the_product": "Ta–Br 2.97 Å, order 0.35", "reaction_enthalpy_at_298_K_kJ_mol": {"ωB97M-V": -104.9, "PW6B95-D3(BJ)": -116.5, "PBE0-D3(BJ)": -124.9, "r²SCAN-D4": -122.7, "range": "20.0 kJ/mol, 17% of their mean size", "signs": "agree"}, "of_which_zero_point_kJ_mol": 7.6, "reaction_entropy_at_298_K_J_mol_K": -170.5, "ωB97M-V_reaction_free_energy_at_1_bar_kJ_mol": {"100 °C": -40.5, "200 °C": -22.6, "300 °C": -4.7, "400 °C": 13.0}, "paths": [{"whole_spin": "singlet", "tries": 64, "path": "The lowest found. A lower one may exist.", "stages": [{"no_barrier": "On the potential the free reactants can fall together into the product with no barrier. ωB97X-D3(BJ) single points at 27 places on that approach, from +8 to -154 kJ/mol over those molecules in their lowest spins, show none over 4 kJ/mol, though one between two of them wouldn't show, and that functional and basis tend to bind more than ωB97M-V does."}], "lowest_complexes_found": [{"what": "the reactants' complex", "enthalpy_over_the_free_reactants_at_298_K_kJ_mol": {"ωB97M-V": -41.8, "PW6B95-D3(BJ)": -45.2, "PBE0-D3(BJ)": -41.0, "r²SCAN-D4": -43.8, "range": "4.2 kJ/mol, 10% of their mean size", "signs": "agree"}, "entropy_at_298_K_J_mol_K": -156.7, "parting": ["Ta–Br 2.62 Å, order 0.70"], "forming": ["Ta–Si 3.40 Å, order 0.03", "Si–Br 2.62 Å, order 0.51"], "other_bonds_between_the_two": ["Ta–F 2.18 Å, order 0.34"], "charge_on_the_first_reactants_atoms_e": 0.05}]}], "rates": {"no_saddle": "The methods enter only by the reaction's free energy, so their agreement says nothing of the rate's error.", "°C": [100, 200, 300, 400], "log10_rate_constant_cm3_per_molecule_and_s": {"hard spheres": [-9.5, -9.5, -9.4, -9.4]}, "ωB97M-V_log10_chance_per_collision": [0.0, 0.0, 0.0, 0.0], "ωB97M-V_limited_at_300_°C_by": "the reactants' meeting, so this is only a ceiling, and the need to line up can make the real rate far lower"}, "doubts": ["A single product has to lose its energy in collisions, so at a reactor's low pressure the rate can be far lower, or the product may fall apart in another way."], "notes_on_the_results": {"doubts": ["In the product an atom bridges the metal and a Si (Si–Br 2.26 Å, order 0.98), which its formula doesn't show."]}, "run_times": ["search over shapes, conformers and spins, with the learned potential OrbMol-v2, 3 runs (3 to 9 atoms): 10 to 48 s each on 4 vCPUs (AMD EPYC).", "ωB97X-D3(BJ) relaxations and vibrations, and single points in four functionals, in PySCF (6 atoms): 1,615 s on 8 vCPUs (AMD EPYC).", "ωB97X-D3(BJ) relaxations and vibrations, and single points in four functionals, in PySCF (3 atoms): 40 s on 4 vCPUs (AMD EPYC).", "ωB97X-D3(BJ) relaxations and vibrations, and single points in four functionals, in PySCF (9 atoms): 4,012 s on 16 vCPUs (AMD EPYC).", "search for a reaction's path, with the learned potential OrbMol-v2 (9 atoms): 149 s on 16 vCPUs (AMD EPYC).", "ωB97X-D3(BJ) single points along a path, in PySCF (9 atoms): 917 s on 16 vCPUs (AMD EPYC).", "ωB97X-D3(BJ) relaxation of a complex, its vibrations, and single points in four functionals, in PySCF (9 atoms): 2,154 s on 16 vCPUs (AMD EPYC)."]}